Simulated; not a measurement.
{"subject": "Diffusion of O as an interstitial along the (131) twin boundary of TiSi2 (C54)", "series": ["Interstitials diffusing along the (131) twin boundary of TiSi2 (C54), in which the moving element changes", "Diffusion of O as an interstitial along grain boundaries of TiSi2 (C54), in which the boundary changes"], "method": "Plane-wave PAW r²SCAN, at a cutoff of 540 eV, with no spin–orbit coupling, zero-point energy, tunnelling or entropy. The periodic cell has 144 sites and one defect, 8.3 Å from its images. Its size is fixed, as are the atoms at its second boundary, 13.7 Å away. The perfect crystal's cell has 96 sites, and meshes that are about as dense. A learned potential proposed the defect's forms and the hops between them, some of several atoms at once, within about 4.5 Å of the boundary. An optimiser of ours then relaxed on r²SCAN's forces the forms that might be lowest, and the forms and saddles of the lowest routes, aiming at 0.03 eV/Å, on 5 k-points and with a Gaussian smearing of 0.25 eV. Those runs had no spin. Hops in which atoms pass from site to site in a ring round the cell, or that take an antisite about half its width from the rest of the defect, were left out. Each relaxed hop was traced from end to end, in steps that move no atom by more than about 1 Å, so a short one may have no points but its ends and its top. No frequencies were calculated. Each energy is a single point on 27 k-points, with a search for lower electronic states, extrapolated from a smearing of 0.15 eV. There the program solves a few k-points and interpolates to the rest, and the search's trials take a coarser mesh. The other methods are such single points on r²SCAN's deciding structures, on 27 k-points, scaled to their own volume of TiSi2: PBEsol (510 eV, lengths × 0.996) and RPBE (510 eV, lengths × 1.0114). Lengths, charges and moments are r²SCAN's. A route is a chain of hops that carries O on without end, at least partly along the named direction, and its migration barrier is its highest point over that defect's lowest form. Each migration barrier counts from the lowest state in its own cell, so where the boundary binds the mover it can have a higher one than the crystal and still carry more.", "known_errors": "In random cases without a gap, a second search, twice as hard and on another potential, changed the easiest direction's value by 0.03 eV on average (2% of the mean value), and by over 0.1 eV in 4 of 32, and the other direction's by 0.02 eV on average (1% of the mean value), and by over 0.1 eV in 3 of 32. In tests, mostly of metals' grain boundaries, a new search in a cell of about twice the area changed the easiest direction's value by 0.15 eV on average (8% of the mean value), and by over 0.1 eV in 7 of 12, and the other direction's by 0.13 eV on average (6% of the mean value), and by over 0.1 eV in 3 of 11. One ordered boundary or interface at 0 K isn't a real one, which is more disordered and has many routes.", "lab_check": "Too few measurements could be compared to pass or fail our migration barriers in conducting compounds. The mean error of r²SCAN was 1.56 eV for 3 loosely measured activation energies of guests in films of TiN (205% of their size, with all of ours too high). Such measurements disagree widely, and a film may have open gaps between its grains.", "clean_boundary": {"method": "r²SCAN", "crystal": "C54", "disorientation_deg": 66.71, "energy_J_m2": 0.543, "excess_volume_A": -0.03, "work_of_separation_J_m2": 3.09, "roomiest_hole_radius_A": 1.89, "roomiest_hole_radius_in_the_bulk_A": 1.74, "repeat_in_coincidence_cells": 1, "found_by": "A search of 1,175 trials on interatomic potentials, ranked by the learned PET-MAD, varied the grains' slide, the boundary's number of atoms and its repeat, at the crystal's composition. r²SCAN relaxed the lowest candidates, and this is the lowest of those that ended soundly, or the simplest that ties with it."}, "in_the_perfect_crystal": [{"defect": "O as an interstitial", "searched": {"PET-MAD": {"starts": 45, "forms": 6, "paths": 210}, "r²SCAN": {"forms": 4, "paths": 4, "further_tops_looked_at": 14}}, "forms": [{"form": "A", "O": {"neighbours_A": {"Si": [1.75, 1.76], "Ti": [1.94]}, "next_atom_beyond_those_A": 2.35, "Voronoi_volume_A3": 9.5, "Bader_charge_e": -1.71}, "over_the_lowest_form_eV": {"r²SCAN": 0.0}}, {"form": "B", "O": {"neighbours_A": {"Si": [1.68, 1.68]}, "next_atom_beyond_those_A": 2.24, "Voronoi_volume_A3": 9.8, "Bader_charge_e": -1.77}, "over_the_lowest_form_eV": {"r²SCAN": 0.04}}, {"form": "C", "O": {"neighbours_A": {"Si": [1.77, 1.79], "Ti": [1.97, 2.0]}, "next_atom_beyond_those_A": 2.73, "Voronoi_volume_A3": 9.6, "Bader_charge_e": -1.69}, "over_the_lowest_form_eV": {"r²SCAN": 0.13}}, {"form": "D", "O": {"neighbours_A": {"Si": [1.65], "Ti": [1.86]}, "next_atom_beyond_those_A": 2.32, "Voronoi_volume_A3": 9.9, "Bader_charge_e": -1.52}, "over_the_lowest_form_eV": {"r²SCAN": 0.37}}], "main_hops": [{"hop": 1, "between_forms": ["C", "C"], "atoms_that_move_A": [["O", 1.17]], "O_at_the_top": {"neighbours_A": {"Si": [1.77, 1.79], "Ti": [1.97, 2.0]}, "next_atom_beyond_those_A": 2.73, "Voronoi_volume_A3": 9.6, "Bader_charge_e": -1.69}, "top": "Its higher end, as no barrier was found between the two.", "top_over_its_two_ends_eV": {"r²SCAN": [0.0, 0.0]}, "top_over_the_lowest_form_eV": {"r²SCAN": 0.13}}, {"hop": 2, "between_forms": ["C", "D"], "atoms_that_move_A": [["O", 0.96]], "O_at_the_top": {"neighbours_A": {"Si": [1.66], "Ti": [1.87, 2.08]}, "next_atom_beyond_those_A": 2.36, "Voronoi_volume_A3": 10.0, "Bader_charge_e": -1.52}, "top_over_its_two_ends_eV": {"r²SCAN": [0.33, 0.09]}, "top_over_the_lowest_form_eV": {"r²SCAN": 0.46}}], "lowest_route_in_any_direction": {"hops_in_a_repeat": 6, "repeat_A": 4.78, "highest_hop": 2, "migration_barrier_eV": {"r²SCAN": 0.46, "PBEsol": 0.36, "RPBE": 0.35}}}], "at_the_boundary": [{"defect": "O as an interstitial", "searched": {"PET-MAD": {"starts": 224, "forms": 108, "paths": 835}, "r²SCAN": {"forms": 20, "paths": 22, "further_tops_looked_at": 54}}, "forms": [{"form": "A", "O": {"height_A": 0.38, "neighbours_A": {"Si": [1.77, 1.81], "Ti": [2.05, 2.05]}, "next_atom_beyond_those_A": 2.43, "Voronoi_volume_A3": 9.5, "Bader_charge_e": -1.69}, "over_the_lowest_form_eV": {"r²SCAN": 0.0}}, {"form": "B", "O": {"height_A": 1.29, "neighbours_A": {"Si": [1.76, 1.78], "Ti": [1.99, 2.05]}, "next_atom_beyond_those_A": 2.78, "Voronoi_volume_A3": 9.8, "Bader_charge_e": -1.67}, "over_the_lowest_form_eV": {"r²SCAN": 0.53}}, {"form": "C", "O": {"height_A": 0.41, "neighbours_A": {"Si": [1.66]}, "next_atom_beyond_those_A": 2.02, "Voronoi_volume_A3": 9.6, "Bader_charge_e": -1.56}, "over_the_lowest_form_eV": {"r²SCAN": 0.7}}, {"form": "D", "O": {"height_A": 0.55, "neighbours_A": {"Si": [1.82, 1.93], "Ti": [2.05, 2.1, 2.11]}, "next_atom_beyond_those_A": 2.61, "Voronoi_volume_A3": 9.3, "Bader_charge_e": -1.65}, "over_the_lowest_form_eV": {"r²SCAN": 0.82}}, {"form": "E", "O": {"height_A": 1.08, "neighbours_A": {"Si": [1.7, 1.81], "Ti": [2.12, 2.14]}, "next_atom_beyond_those_A": 2.54, "Voronoi_volume_A3": 9.8, "Bader_charge_e": -1.71}, "over_the_lowest_form_eV": {"r²SCAN": 1.0}}, {"form": "F", "O": {"height_A": 1.14, "neighbours_A": {"Si": [1.82, 1.82, 1.84], "Ti": [2.0]}, "next_atom_beyond_those_A": 2.83, "Voronoi_volume_A3": 9.5, "Bader_charge_e": -1.78}, "over_the_lowest_form_eV": {"r²SCAN": 1.12}}, {"form": "G", "O": {"height_A": 1.92, "neighbours_A": {"Si": [1.66], "Ti": [1.88, 2.0]}, "next_atom_beyond_those_A": 2.65, "Voronoi_volume_A3": 10.5, "Bader_charge_e": -1.52}, "over_the_lowest_form_eV": {"r²SCAN": 1.32}}, {"form": "H", "O": {"height_A": 1.68, "neighbours_A": {"Si": [1.8, 1.81], "Ti": [1.95, 2.06]}, "next_atom_beyond_those_A": 2.69, "Voronoi_volume_A3": 9.6, "Bader_charge_e": -1.67}, "over_the_lowest_form_eV": {"r²SCAN": 1.38}}], "main_hops": [{"hop": 1, "between_forms": ["D", "C"], "atoms_that_move_A": [["O", 0.45]], "O_at_the_top": {"height_A": 0.55, "neighbours_A": {"Si": [1.82, 1.93], "Ti": [2.05, 2.1, 2.11]}, "next_atom_beyond_those_A": 2.61, "Voronoi_volume_A3": 9.3, "Bader_charge_e": -1.65}, "top": "Its higher end, as no barrier was found between the two.", "top_over_its_two_ends_eV": {"r²SCAN": [0.0, 0.12]}, "top_over_the_lowest_form_eV": {"r²SCAN": 0.82}}, {"hop": 2, "between_forms": ["D", "E"], "atoms_that_move_A": [["O", 1.9], ["Si", 0.84]], "O_at_the_top": {"height_A": 1.1, "neighbours_A": {"Si": [1.65, 2.18], "Ti": [1.89, 2.13]}, "next_atom_beyond_those_A": 2.61, "Voronoi_volume_A3": 10.1, "Bader_charge_e": -1.58}, "top_over_its_two_ends_eV": {"r²SCAN": [0.55, 0.36]}, "top_over_the_lowest_form_eV": {"r²SCAN": 1.37}}, {"hop": 3, "between_forms": ["A", "C"], "atoms_that_move_A": [["O", 2.05]], "O_at_the_top": {"height_A": 0.43, "neighbours_A": {"Si": [1.65], "Ti": [1.97]}, "next_atom_beyond_those_A": 2.32, "Voronoi_volume_A3": 10.5, "Bader_charge_e": -1.55}, "top_over_its_two_ends_eV": {"r²SCAN": [1.39, 0.69]}, "top_over_the_lowest_form_eV": {"r²SCAN": 1.39}}, {"hop": 4, "between_forms": ["B", "H"], "atoms_that_move_A": [["O", 1.3]], "O_at_the_top": {"height_A": 1.61, "neighbours_A": {"Si": [1.74, 2.04], "Ti": [1.93, 2.02]}, "next_atom_beyond_those_A": 2.71, "Voronoi_volume_A3": 9.8, "Bader_charge_e": -1.59}, "top_over_its_two_ends_eV": {"r²SCAN": [0.89, 0.03]}, "top_over_the_lowest_form_eV": {"r²SCAN": 1.42}}, {"hop": 5, "between_forms": ["A", "E"], "atoms_that_move_A": [["O", 1.48], ["Si", 0.93]], "O_at_the_top": {"height_A": 0.78, "neighbours_A": {"Si": [1.68, 2.07, 2.17], "Ti": [2.09, 2.15]}, "next_atom_beyond_those_A": 2.96, "Voronoi_volume_A3": 9.9, "Bader_charge_e": -1.68}, "top_over_its_two_ends_eV": {"r²SCAN": [1.46, 0.45]}, "top_over_the_lowest_form_eV": {"r²SCAN": 1.46}}, {"hop": 6, "between_forms": ["G", "H"], "atoms_that_move_A": [["O", 0.53]], "O_at_the_top": {"height_A": 1.76, "neighbours_A": {"Si": [1.72, 2.16], "Ti": [1.92, 2.04]}, "next_atom_beyond_those_A": 2.64, "Voronoi_volume_A3": 10.0, "Bader_charge_e": -1.57}, "top_over_its_two_ends_eV": {"r²SCAN": [0.15, 0.08]}, "top_over_the_lowest_form_eV": {"r²SCAN": 1.47}}, {"hop": 7, "between_forms": ["F", "G"], "atoms_that_move_A": [["O", 1.45]], "O_at_the_top": {"height_A": 1.42, "neighbours_A": {"Si": [1.75, 1.82], "Ti": [1.92]}, "next_atom_beyond_those_A": 2.57, "Voronoi_volume_A3": 10.4, "Bader_charge_e": -1.65}, "top_over_its_two_ends_eV": {"r²SCAN": [0.37, 0.16]}, "top_over_the_lowest_form_eV": {"r²SCAN": 1.48}}], "lowest_route_along_[10-1]": {"hops_in_a_repeat": 4, "repeat_A": {"[10-1]": 4.88, "normal to [10-1]": 0.0}, "highest_hop": 5, "migration_barrier_eV": {"r²SCAN": 1.46, "PBEsol": 1.39, "RPBE": 1.31}}, "lowest_route_along_the_normal_to_[10-1]": {"hops_in_a_repeat": 12, "repeat_A": {"[10-1]": 6.26, "normal to [10-1]": 7.48}, "highest_hop": 7, "migration_barrier_eV": {"r²SCAN": 1.48, "PBEsol": 1.57, "RPBE": 1.33}}}], "result": {"in the perfect crystal": {"migration_barrier_eV": {"r²SCAN": 0.46, "PBEsol": 0.36, "RPBE": 0.35}}, "along [10-1]": {"migration_barrier_eV": {"r²SCAN": 1.46, "PBEsol": 1.39, "RPBE": 1.31}}, "along the normal to [10-1]": {"migration_barrier_eV": {"r²SCAN": 1.48, "PBEsol": 1.57, "RPBE": 1.33}}, "segregation_energy_eV_negative_if_bound": {"r²SCAN": -1.13, "PBEsol": -1.18, "RPBE": -1.07}, "easiest_top_over_the_lowest_state_in_the_perfect_crystal_eV": {"r²SCAN": 0.33, "PBEsol": 0.22, "RPBE": 0.24}, "easiest_direction_less_the_perfect_crystal_eV": {"r²SCAN": 1.0, "PBEsol": 1.04, "RPBE": 0.96}, "agreement": "The methods agree on the sign. In r²SCAN, PBEsol and RPBE the migration barrier is higher along the boundary. They span 0.08 eV, or 8% of the largest.", "with_the_segregation_energy_counted": {"about": "That difference plus the segregation energy is the change in the activation energy of the flux that this defect carries, while it's dilute and in equilibrium with the perfect crystal. A strongly bound one soon fills its sites, and then gains less. Another defect may carry more.", "easiest_direction_less_the_perfect_crystal_eV": {"r²SCAN": -0.13, "PBEsol": -0.14, "RPBE": -0.11}, "agreement": "The methods agree on the sign. In r²SCAN, PBEsol and RPBE that flux has a lower activation energy along the boundary. They span 0.03 eV, or 21% of the largest."}, "log10_rates": {"about": "The common logarithm of (kT/h) exp(−E/kT), per second, with that migration barrier as E. The prefactor is assumed, and entropies and correlation are left out, so it may be off by a few powers of ten. It's for a defect that is already there.", "at_100_C": {"easiest direction": {"r²SCAN": -6.8, "PBEsol": -5.9, "RPBE": -4.8, "spread": 2.0}, "perfect crystal": {"r²SCAN": 6.7, "PBEsol": 8.0, "RPBE": 8.2, "spread": 1.5}}, "at_400_C": {"easiest direction": {"r²SCAN": 2.2, "PBEsol": 2.7, "RPBE": 3.3, "spread": 1.1}, "perfect crystal": {"r²SCAN": 9.7, "PBEsol": 10.5, "RPBE": 10.5, "spread": 0.8}}}}, "structures": {"of": "O as an interstitial, at the boundary, relaxed in r²SCAN", "cell_A": [[6.2638, 7.4844, 0.0], [-3.5063, 7.4844, 0.0], [0.0, 0.0, 27.4326]], "boundary_at_z_A": 13.72, "symbols": "Si Ti Si Si Ti Si Si Ti Si Si Si Ti Si Ti Si Si Ti Si Si Ti Si Si Si Ti Ti Si Si Si Ti Si Si Ti Si Si Ti Si Si Ti Si Si Ti Si Ti Si Si Si Si Ti Si Ti Si Si Si Ti Si Ti Si Si Ti Si Ti Si Si Si Ti Si Si Ti Si Si Ti Si Si Ti Si Si Ti Si Ti Si Si Si Si Ti Ti Si Si Si Ti Si Si Ti Si Si Ti Si Si Ti Si Si Ti Si Ti Si Si Si Si Ti Si Ti Si Si Si Ti Si Ti Si Si Ti Si Ti Si Si Si Ti Si Si Ti Si Si Ti Si Si Ti Si Si Ti Si Ti Si Si Si Si Ti O", "lowest_form_A": [[5.22, 5.35, 0.4], [1.4, 2.96, 0.41], [2.6, 0.58, 0.45], [0.2, 0.77, 0.92], [2.74, 5.87, 0.96], [3.83, 3.39, 1.12], [1.33, 4.38, 25.55], [4.99, 6.91, 25.63], [2.51, 1.89, 25.68], [2.54, 6.44, 25.9], [4.92, 1.69, 26.01], [3.79, 4.06, 26.09], [6.6, 12.84, 0.4], [2.78, 10.45, 0.41], [3.98, 8.06, 0.45], [1.58, 8.26, 0.92], [4.12, 13.36, 0.96], [5.21, 10.88, 1.12], [2.71, 11.86, 25.55], [6.37, 14.4, 25.63], [3.89, 9.37, 25.68], [3.92, 13.92, 25.9], [6.3, 9.17, 26.01], [5.17, 11.55, 26.09], [5.13, 6.98, 2.62], [2.58, 1.95, 2.66], [1.45, 4.51, 2.73], [3.88, 4.84, 3.22], [5.03, 2.38, 3.22], [2.68, 7.37, 3.28], [1.42, 6.0, 4.95], [2.6, 3.53, 4.98], [3.78, 1.04, 5.0], [1.33, 1.38, 5.48], [3.86, 6.4, 5.52], [5.04, 3.92, 5.55], [3.77, 2.51, 7.19], [0.06, 0.04, 7.24], [2.6, 5.06, 7.28], [5.04, 5.41, 7.77], [1.32, 2.92, 7.8], [2.5, 0.43, 7.83], [3.77, 4.06, 9.49], [2.62, 6.53, 9.49], [4.92, 1.57, 9.54], [2.42, 1.94, 9.96], [1.33, 4.44, 10.1], [5.06, 6.91, 10.15], [4.95, 3.28, 11.74], [1.32, 0.59, 11.86], [3.76, 5.64, 11.99], [3.74, 1.24, 11.99], [1.34, 5.76, 12.27], [2.48, 3.43, 12.36], [1.03, 2.08, 14.1], [4.87, 4.51, 14.13], [3.65, 6.89, 14.19], [6.05, 6.7, 14.68], [3.48, 1.55, 14.74], [2.43, 4.04, 14.86], [1.12, 0.49, 16.38], [3.68, 5.51, 16.39], [4.81, 2.95, 16.46], [2.38, 2.63, 16.98], [1.24, 5.06, 17.01], [3.58, 0.09, 17.05], [4.84, 1.48, 18.7], [3.67, 3.95, 18.73], [2.5, 6.44, 18.75], [4.94, 6.1, 19.24], [2.4, 1.08, 19.28], [1.22, 3.56, 19.31], [2.5, 4.98, 20.95], [6.21, 7.45, 21.0], [3.67, 2.44, 21.03], [1.23, 2.09, 21.54], [4.95, 4.58, 21.56], [3.77, 7.06, 21.59], [2.5, 3.45, 23.25], [3.66, 0.97, 23.26], [1.35, 5.94, 23.29], [3.8, 5.58, 23.78], [4.94, 3.07, 23.84], [1.23, 0.6, 23.87], [6.51, 14.46, 2.62], [3.96, 9.43, 2.66], [2.83, 11.99, 2.73], [5.26, 12.32, 3.22], [6.41, 9.87, 3.22], [4.06, 14.86, 3.28], [2.8, 13.49, 4.95], [3.98, 11.01, 4.98], [5.15, 8.53, 5.0], [2.71, 8.87, 5.49], [5.24, 13.88, 5.52], [6.42, 11.4, 5.55], [5.14, 10.0, 7.19], [1.44, 7.53, 7.25], [3.98, 12.54, 7.28], [6.42, 12.89, 7.78], [2.7, 10.4, 7.81], [3.88, 7.92, 7.84], [5.15, 11.54, 9.5], [4.0, 14.03, 9.51], [6.28, 9.05, 9.51], [3.86, 9.42, 10.04], [2.72, 11.95, 10.07], [6.43, 14.4, 10.15], [6.32, 10.6, 11.8], [2.69, 8.07, 11.83], [5.14, 13.08, 11.96], [5.13, 8.55, 12.21], [2.73, 13.31, 12.3], [3.86, 10.91, 12.38], [2.44, 9.63, 14.18], [6.24, 11.99, 14.12], [5.0, 14.36, 14.18], [7.43, 14.04, 14.84], [4.87, 9.08, 14.72], [3.84, 11.61, 14.86], [2.51, 7.97, 16.39], [5.07, 13.0, 16.42], [6.19, 10.44, 16.46], [3.76, 10.13, 16.96], [2.61, 12.57, 16.97], [4.96, 7.58, 17.04], [6.22, 8.96, 18.7], [5.04, 11.44, 18.72], [3.87, 13.92, 18.75], [6.32, 13.58, 19.25], [3.78, 8.57, 19.27], [2.6, 11.05, 19.3], [3.88, 12.46, 20.94], [7.59, 14.93, 21.0], [5.05, 9.92, 21.02], [2.61, 9.58, 21.53], [6.32, 12.06, 21.57], [5.15, 14.54, 21.6], [3.88, 10.94, 23.25], [5.04, 8.46, 23.26], [2.73, 13.42, 23.28], [5.18, 13.06, 23.78], [6.32, 10.55, 23.84], [2.6, 8.08, 23.87], [4.86, 0.97, 13.34]], "top_of_the_easiest_route_A": [[5.22, 5.35, 0.4], [1.4, 2.96, 0.41], [2.6, 0.58, 0.45], [0.2, 0.77, 0.92], [2.74, 5.87, 0.96], [3.83, 3.39, 1.12], [1.33, 4.38, 25.55], [4.99, 6.91, 25.63], [2.51, 1.89, 25.68], [2.54, 6.44, 25.9], [4.92, 1.69, 26.01], [3.79, 4.06, 26.09], [6.6, 12.84, 0.4], [2.78, 10.45, 0.41], [3.98, 8.06, 0.45], [1.58, 8.26, 0.92], [4.12, 13.36, 0.96], [5.21, 10.88, 1.12], [2.71, 11.86, 25.55], [6.37, 14.4, 25.63], [3.89, 9.37, 25.68], [3.92, 13.92, 25.9], [6.3, 9.17, 26.01], [5.17, 11.55, 26.09], [5.13, 6.97, 2.62], [2.58, 1.94, 2.66], [1.45, 4.5, 2.73], [3.88, 4.83, 3.23], [5.03, 2.37, 3.23], [2.68, 7.36, 3.29], [1.42, 5.98, 4.96], [2.6, 3.51, 4.98], [3.77, 1.03, 5.0], [1.32, 1.36, 5.5], [3.86, 6.37, 5.53], [5.04, 3.89, 5.56], [3.76, 2.49, 7.21], [0.05, 0.02, 7.25], [2.59, 5.02, 7.28], [5.03, 5.37, 7.79], [1.32, 2.89, 7.82], [2.49, 0.43, 7.84], [3.76, 4.0, 9.55], [2.61, 6.48, 9.49], [4.91, 1.54, 9.58], [2.48, 1.85, 10.11], [1.33, 4.4, 10.12], [5.03, 6.89, 10.14], [4.98, 3.27, 11.75], [1.18, 0.57, 11.9], [3.74, 5.65, 11.97], [3.53, 0.38, 12.34], [1.35, 5.77, 12.31], [2.46, 3.44, 12.38], [1.08, 2.12, 14.13], [4.88, 4.57, 14.13], [3.64, 6.96, 14.15], [6.06, 6.77, 14.58], [3.53, 1.61, 14.76], [2.46, 4.07, 14.86], [1.14, 0.52, 16.35], [3.69, 5.58, 16.36], [4.8, 3.02, 16.5], [2.38, 2.67, 16.97], [1.25, 5.11, 16.97], [3.58, 0.13, 17.05], [4.85, 1.51, 18.7], [3.67, 3.99, 18.72], [2.5, 6.47, 18.74], [4.94, 6.14, 19.22], [2.41, 1.11, 19.27], [1.23, 3.59, 19.31], [2.5, 5.0, 20.94], [6.21, 7.47, 20.99], [3.67, 2.46, 21.02], [1.23, 2.11, 21.53], [4.95, 4.6, 21.55], [3.77, 7.08, 21.59], [2.5, 3.46, 23.25], [3.66, 0.98, 23.26], [1.35, 5.95, 23.28], [3.8, 5.59, 23.77], [4.94, 3.08, 23.84], [1.23, 0.6, 23.87], [6.51, 14.46, 2.62], [3.96, 9.43, 2.66], [2.83, 11.98, 2.73], [5.26, 12.31, 3.23], [6.41, 9.86, 3.23], [4.06, 14.85, 3.29], [2.8, 13.47, 4.96], [3.97, 10.99, 4.98], [5.15, 8.51, 5.0], [2.7, 8.85, 5.5], [5.24, 13.86, 5.53], [6.42, 11.37, 5.56], [5.14, 9.98, 7.21], [1.43, 7.5, 7.26], [3.97, 12.52, 7.28], [6.42, 12.85, 7.77], [2.69, 10.37, 7.82], [3.87, 7.9, 7.84], [5.16, 11.51, 9.51], [3.97, 14.0, 9.49], [6.3, 9.03, 9.55], [3.85, 9.4, 10.03], [2.73, 11.93, 10.05], [6.42, 14.33, 10.09], [6.31, 10.55, 11.83], [2.64, 8.05, 11.79], [5.12, 13.02, 11.9], [5.03, 8.54, 12.18], [2.71, 13.28, 12.27], [3.86, 10.93, 12.39], [2.49, 9.73, 14.32], [6.26, 11.98, 14.13], [5.03, 14.35, 14.23], [7.43, 14.12, 14.75], [4.92, 9.13, 14.68], [3.86, 11.7, 14.83], [2.5, 8.02, 16.34], [5.08, 13.01, 16.48], [6.2, 10.48, 16.46], [3.76, 10.17, 16.93], [2.62, 12.63, 16.95], [4.96, 7.62, 17.02], [6.23, 8.99, 18.69], [5.05, 11.46, 18.72], [3.87, 13.95, 18.75], [6.32, 13.6, 19.24], [3.79, 8.61, 19.26], [2.61, 11.09, 19.3], [3.88, 12.48, 20.94], [7.59, 14.95, 20.99], [5.05, 9.94, 21.02], [2.61, 9.6, 21.52], [6.33, 12.08, 21.56], [5.15, 14.56, 21.6], [3.88, 10.95, 23.25], [5.04, 8.47, 23.25], [2.73, 13.44, 23.28], [5.18, 13.08, 23.78], [6.32, 10.56, 23.84], [2.61, 8.09, 23.87], [4.65, 1.48, 12.94]]}, "run_times": ["search for forms and paths on the learned potential PET-MAD (145 atoms): 8,344 s on 16 vCPUs (AMD EPYC).", "r²SCAN relaxations of forms, paths and saddles in the DFT code, 74 runs (97 to 145 atoms): 82 to 2,884 s each on 8 vCPUs (AMD EPYC, Intel Xeon).", "search for forms and paths on the learned potential PET-MAD, 20 runs (97 to 145 atoms): 3 to 2,606 s each on 8 vCPUs (AMD EPYC, Intel Xeon).", "r²SCAN single point, with a search for lower electronic states, in the DFT code, 15 runs (144 to 145 atoms): 35 to 56 s each on one H100.", "PBEsol stresses of the perfect crystal, for its lattice, in the DFT code (6 atoms): 76 s on 16 vCPUs (AMD EPYC).", "PBEsol single point, with a search for lower electronic states, in the DFT code, 5 runs (144 to 145 atoms): 21 to 30 s each on one H100.", "RPBE stresses of the perfect crystal, for its lattice, in the DFT code (6 atoms): 59 s on 16 vCPUs (AMD EPYC).", "RPBE single point, with a search for lower electronic states, in the DFT code, 5 runs (144 to 145 atoms): 21 to 29 s each on one H100.", "r²SCAN single point, with a search for lower electronic states, in the DFT code, 6 runs (96 to 97 atoms): 413 to 865 s each on 8 vCPUs (AMD EPYC, Intel Xeon).", "PBEsol single point, with a search for lower electronic states, in the DFT code, 4 runs (96 to 97 atoms): 175 to 594 s each on 8 vCPUs (AMD EPYC, Intel Xeon).", "RPBE single point, with a search for lower electronic states, in the DFT code, 4 runs (96 to 97 atoms): 171 to 741 s each on 8 vCPUs (AMD EPYC, Intel Xeon)."]}